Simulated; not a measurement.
{"formula": "Na2GdF6", "space_group": "P321", "property": "magnetic ground state among collinear orders", "method": {"name": "r²SCAN", "program": "dft", "known_error": "On compounds whose moments are Gd's in our tests, it told rightly whether a magnet has a net moment or is an antiferromagnet in 74 of 88, and gave a net moment to 14 of the 68 antiferromagnets. Its competing phases and elements may have used any of our builds. Put on one zero, their energies agreed within 0.13 meV per atom in nine of ten, but about one magnetic run in fifty ended in another state."}, "notes": ["The moments are spins alone, and a site's is that within a sphere whose radius is about 0.4 of its atom's shortest bond.", "A label such as F3 counts that element's sites, in the structure's order."], "caution": "Some of these results are doubtful; see the notes after them.", "values": {"magnetic_order": "antiferromagnetic", "kind_of_order_is_decided_in_this_method": true, "net_moment_μB_per_formula_unit": 0.0, "site_moments_μB": {"Gd": [6.84, -6.84], "F3": [0.2, -0.2], "F1": [0.2, -0.2]}, "list_of_orders": [{"order": "spins opposed in none of the Gd–Gd pairs at 3.61 Å and 2/3 at 5.99 Å", "energy_meV_per_magnetic_atom": -1.1}, {"order": "spins opposed in none of the Gd–Gd pairs at 3.61 Å and 1/3 at 5.99 Å", "energy_meV_per_magnetic_atom": -0.6}, {"order": "parallel spins", "energy_meV_per_magnetic_atom": 0}, {"order": "the ground state's order (spins opposed in half of the Gd–Gd pairs at 3.61 Å and none at 5.99 Å)", "energy_meV_per_magnetic_atom": 14.2}, {"order": "spins opposed in all of the Gd–Gd pairs at 3.61 Å and none at 5.99 Å", "energy_meV_per_magnetic_atom": 49}]}, "structure": {"cell": {"a": 6.003, "c": 7.226}, "sites": [["Na", "2d", "1/3", "2/3", 0.449], ["Na", "2d", "1/3", "2/3", 0.9773], ["Gd", "2c", 0, 0, 0.254], ["F", "3e", 0.7502, 0, 0], ["F", "3f", 0.7435, 0, 0.5], ["F", "6g", 0.0151, 0.3873, 0.2336]], "relaxed_in": "r²SCAN", "starting_structure": "a guess, made by putting other elements into another crystal's structure, and relaxing or resizing it with learned potentials"}, "ground_state": {"method": "r²SCAN", "program": "dft", "energy_above_hull_meV_per_atom": 73}, "notes_on_the_results": {"notes": ["By their coarse meshes of k-points, the list's energies can be several meV off.", "The crystal's relaxation began in space group P321 with 9 atoms in the primitive cell, and didn't keep that symmetry.", "Spins are opposed in all of the Gd–Gd pairs at 3.56 Å and in none at 3.67 Å. The spins form (001) layers 3.7 Å apart, two up and two down.", "This is the lowest state found from 11 collinear starts. The list's distances and energies, per Gd, are from rougher runs with fewer k-points, on the structure to which parallel spins first relaxed. With the two compared states relaxed and with the full k-points, this state lies 7.0 meV per Gd below parallel spins. The order that is lowest in the list ends 15.6 meV per Gd above this one. It seems to lack the change of structure that this one has. So that difference may be no coupling of the spins, and the pattern of the opposed spins is in doubt. The list leaves out further states, from +17.1 up.", "This order ends lower than in the list, after a relaxation that shifts atoms by up to 0.14 Å.", "Parallel spins gain 9.8 meV per Gd on leaving the crystal's symmetry, under which the electrons share a degenerate level's orbitals equally. That comes from filling some of those orbitals rather than others, together with the distortion, and mostly from the filling if the atoms hardly move. The comparison of the orders allows for it.", "In r²SCAN, a gap as narrow as this crystal's is often half the real one, or less."]}}